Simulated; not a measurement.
{"material": "Fm-3m CdF₂(111) on Cmcm InVO₄(010)", "family": "junctions of semiconductors and insulators", "design": {"substrate": "InVO4", "film": "CdF2", "fit": 1}, "method": "One abrupt interface between two stoichiometric slabs in vacuum, at 0 K, with the film strained to the substrate. Indices are on the axes of each space group's standard setting. Each crystal was relaxed beforehand in r²SCAN+rVV10 in VASP. The learned potential PET-MAD ranked its faces and endings, and with D3 chose the arrangement, and but for magnetic metals and some other magnets set the film's thinning and inner displacements and each slab's far face, which DFT holds as they are. r²SCAN+rVV10 in our DFT code (PAW, 480 eV, dipole correction) relaxed up to 6 Å on each side of the interface, and the same atoms of each slab alone, for up to three pairs of endings. The values are those of the pair with the highest work of separation less the cost of its two cuts, which is the potential's less what the bare slabs gain in DFT. Band edges are those of the unstrained bulk crystals in HSE06, plus any spin–orbit shift from r²SCAN in VASP, lined up by the atoms' potentials in each slab's middle, and followed to the interface along any field there.", "check_against_measurements": {"summary": "The valence offsets were compared with published measurements on 103 pairs, whatever face was measured, and the conduction offsets on 40, many of them derived from measured gaps. They were 0.91 and 0.93 eV off (root mean square). Half of the valence offsets were within 0.38 eV, but 19 missed by over 1 eV, and the worst by 3.9 eV. Sorted afterwards, those with a face that is said to be made neutral by a partly filled plane, or with a warning of a field, did no better than predicting no change, and those with a gap of over 6 eV were about 1.2 eV off. The work and the dipole are unchecked. About a fifth of the library was added after this comparison: most of its magnets, ordered alloys and semimetals, every crystal of over 24 atoms, and those with Pr, Nd or a noble gas.", "properties": {"valence offset": {"bar": "missed, with a mean error in a change of 0.92 eV, against a bar of 0.35 and 1.76 for predicting no change", "least_change_taken_as_resolved": "0.95 eV"}, "conduction offset": {"bar": "missed, with a mean error in a change of 0.70 eV, against a bar of 0.35 and 1.42 for predicting no change", "least_change_taken_as_resolved": "0.95 eV"}}}, "known_limit": "Our DFT code often warns that a k-mesh, which is shifted off Γ, lacks the crystal's symmetry. For 107 bulk crystals with that warning, the HSE06 gaps were within 0.1 eV of VASP's. Its effect on the slabs is untested.", "warnings": ["Nothing tests how far the two crystals would react in time, or whether this interface could be grown. Other faces, endings or oxygen contents can give very different values."], "caution": "Some of these results are doubtful; see the notes after them.", "substrate": {"formula": "InVO4", "space_group": "Cmcm", "lattice_lengths_A": [5.751, 8.446, 6.621], "face": "(010)", "cells_in_the_ending": 1, "outer_planes_before_relaxing": "O₂, V at 0.9 Å, In₂O₂ at 2.0 Å, O₂ at 2.3 Å", "on_the_relaxed_bare_face": "each element's outermost atom lies at a depth of 0.0 Å for O, 1.1 Å for V and 2.2 Å for In", "hse06_gap_eV": 4.65, "r2scan_rvv10_gap_without_spin_orbit_coupling_eV": 3.53, "spin_orbit_coupling_included": true, "bare_ionisation_energy_eV": 10.21, "bare_electron_affinity_eV": 5.56}, "film": {"formula": "CdF2", "space_group": "Fm-3m", "lattice_lengths_A": [5.378, 5.378, 5.378], "face": "(111)", "cells_in_the_ending": 1, "outer_planes_before_relaxing": "F, Cd at 0.8 Å, F at 1.6 Å", "on_the_relaxed_bare_face": "each element's outermost atom lies at a depth of 0.0 Å for F and 0.8 Å for Cd", "note": "The lattice lengths are the unstrained crystal's, and the bare levels the strained film's.", "hse06_gap_eV": 5.22, "r2scan_rvv10_gap_without_spin_orbit_coupling_eV": 3.74, "spin_orbit_coupling_included": true, "bare_ionisation_energy_eV": 9.56, "bare_electron_affinity_eV": 4.34}, "fit": "6 cells of CdF₂(111) on 2 of InVO₄(010), with [1-21] along [001], in 76.2 Å² and 228 atoms; the film is strained by +0.8% and +0.5% in the plane and −0.7% along its normal", "values": {"valence_offset_eV": -1.24, "conduction_offset_eV": -0.66, "work_of_separation_J_per_m2": 1.35, "shortest_distance_across_A": 2.04, "interface_dipole_eV": -1.88, "alignment": "staggered (type II), with the lower conduction edge in CdF₂ and the higher valence edge in InVO₄"}, "standard_errors": {}, "definitions": {"valence_offset_eV": "The film's valence edge less the substrate's.", "conduction_offset_eV": "The film's conduction edge less the substrate's.", "work_of_separation_J_per_m2": "The energy to part the interface into two relaxed slabs, with the film still strained.", "shortest_distance_across_A": "The shortest distance between an atom of the substrate and one of the film.", "interface_dipole_eV": "How far joining raises the film's levels against the substrate's, from where a common vacuum level puts them."}, "search": ["the learned potential PET-MAD, with D3's dispersion, relaxed 32 placings, and has a work of separation of 1.29 J/m² for this one", "InVO₄ ends, before relaxing and in one cell of its face, in O₂, V at 0.9 Å, In₂O₂ at 2.0 Å, O₂ at 2.3 Å", "CdF₂ ends, before relaxing and in one cell of its face, in F, Cd at 0.8 Å, F at 1.6 Å"], "other_endings": [], "bonding": "shortest distance across 2.04 Å (F–In, the film's atom first); contacts within 1.17 times their covalent radii and 0.7 Å of both atoms' shortest: F–In 5.3 per nm² at 2.04–2.08 Å, Cd–O 7.9 per nm² at 2.16–2.41 Å", "structure": {"cell_A": [[0.0, 6.621, 0.0], [-11.502, 0.0, 0.0], [0.0, 0.0, 53.76]], "symbols": "O O V O O In In O O V O O O O V O O In In O O V O O O O V O O In In O O V O O O O V O O In In O O V O O O O V O O In In O O V O O O O V O O In In O O V O O O O V O O In In O O V O O O O V O O In In O O V O O O O V O O In In O O V O O O O V O O In In O O V O O F Cd F F Cd F F Cd F F Cd F F Cd F F Cd F F Cd F F Cd F F Cd F F Cd F F Cd F F Cd F F Cd F F Cd F F Cd F F Cd F F Cd F F Cd F F Cd F F Cd F F Cd F F Cd F F Cd F F Cd F F Cd F F Cd F F Cd F F Cd F F Cd F F Cd F F Cd F F Cd F F Cd F F Cd F F Cd F F Cd F", "substrate_atoms": 120, "positions_from_the_learned_potential_A": [[-2.87, 3.61, 7.39], [-2.87, 6.29, 7.36], [-2.88, 4.96, 8.27], [-1.33, 4.97, 9.31], [-4.44, 4.97, 9.29], [-5.76, 3.35, 9.6], [-5.76, 6.58, 9.6], [-4.41, 1.65, 9.65], [-1.35, 1.66, 9.65], [-2.88, 1.66, 10.61], [-2.88, 2.99, 11.59], [-2.88, 0.32, 11.59], [-5.75, 3.58, 11.71], [-5.75, 6.35, 11.71], [-5.75, 4.97, 12.61], [-4.28, 4.97, 13.56], [-1.48, 4.97, 13.56], [-2.88, 3.31, 13.75], [-2.88, 0.0, 13.75], [-1.48, 1.66, 13.93], [-4.28, 1.66, 13.93], [-5.75, 1.66, 14.91], [-5.75, 3.03, 15.86], [-5.75, 0.28, 15.86], [-2.88, 3.59, 15.86], [-2.88, 6.34, 15.86], [-2.88, 4.97, 16.81], [-1.4, 4.97, 17.79], [-4.35, 4.97, 17.79], [-5.75, 3.31, 17.97], [-5.75, 0.0, 17.97], [-4.35, 1.66, 18.15], [-1.4, 1.66, 18.15], [-2.88, 1.66, 19.13], [-2.88, 3.03, 20.08], [-2.88, 0.28, 20.08], [-5.75, 3.59, 20.08], [-5.75, 6.34, 20.08], [-5.75, 4.97, 21.03], [-4.28, 4.97, 22.01], [-1.48, 4.97, 22.01], [-2.88, 3.31, 22.19], [-2.88, 0.0, 22.19], [-1.48, 1.66, 22.38], [-4.28, 1.66, 22.38], [-5.75, 1.64, 23.36], [-5.77, 3.0, 24.31], [-5.74, 0.27, 24.28], [-2.87, 3.55, 24.29], [-2.86, 6.27, 24.31], [-2.86, 4.9, 25.25], [-1.39, 4.9, 26.24], [-4.35, 4.87, 26.2], [-5.81, 3.26, 26.43], [-5.71, 6.55, 26.38], [-4.39, 1.63, 26.54], [-1.38, 1.67, 26.62], [-2.91, 1.55, 27.54], [-2.95, 2.75, 28.68], [-2.92, 0.08, 28.27], [-8.62, 3.61, 7.39], [-8.62, 6.29, 7.36], [-8.63, 4.96, 8.27], [-7.08, 4.97, 9.31], [-10.19, 4.97, 9.29], [-0.01, 3.35, 9.6], [-0.01, 6.58, 9.6], [-10.16, 1.65, 9.65], [-7.11, 1.66, 9.65], [-8.63, 1.66, 10.61], [-8.63, 2.99, 11.59], [-8.63, 0.32, 11.59], [-11.5, 3.58, 11.71], [-11.5, 6.35, 11.71], [-11.5, 4.97, 12.61], [-10.03, 4.97, 13.56], [-7.23, 4.97, 13.56], [-8.63, 3.31, 13.75], [-8.63, 0.0, 13.75], [-7.23, 1.66, 13.93], [-10.03, 1.66, 13.93], [0.0, 1.66, 14.91], [0.0, 3.03, 15.86], [0.0, 0.28, 15.86], [-8.63, 3.59, 15.86], [-8.63, 6.34, 15.86], [-8.63, 4.97, 16.81], [-7.15, 4.97, 17.79], [-10.1, 4.97, 17.79], [0.0, 3.31, 17.97], [0.0, 0.0, 17.97], [-10.1, 1.66, 18.15], [-7.15, 1.66, 18.15], [-8.63, 1.66, 19.13], [-8.63, 3.03, 20.08], [-8.63, 0.28, 20.08], [0.0, 3.59, 20.08], [0.0, 6.34, 20.08], [0.0, 4.97, 21.03], [-10.03, 4.97, 22.01], [-7.23, 4.97, 22.01], [-8.63, 3.31, 22.19], [-8.63, 0.0, 22.19], [-7.23, 1.66, 22.38], [-10.03, 1.66, 22.38], [-0.0, 1.65, 23.37], [-11.49, 2.96, 24.36], [-0.01, 0.25, 24.24], [-8.66, 3.59, 24.3], [-8.64, 6.31, 24.29], [-8.65, 4.95, 25.24], [-7.16, 4.94, 26.19], [-10.14, 4.97, 26.21], [-11.47, 3.3, 26.54], [-0.05, 6.6, 26.35], [-10.12, 1.59, 26.65], [-7.17, 1.52, 26.62], [-8.63, 1.69, 27.6], [-8.6, 3.25, 28.16], [-8.72, 0.64, 28.93], [-6.91, 6.32, 46.4], [-10.74, 4.11, 45.63], [-8.83, 5.21, 44.85], [-10.74, 4.11, 43.31], [-8.83, 5.22, 42.56], [-6.91, 6.32, 41.78], [-8.83, 5.22, 40.25], [-6.91, 6.32, 39.48], [-10.75, 4.11, 38.71], [-6.91, 6.32, 37.16], [-10.75, 4.12, 36.4], [-8.83, 5.22, 35.63], [-10.71, 4.23, 34.11], [-8.82, 5.27, 33.36], [-7.09, 6.45, 32.55], [-8.82, 5.23, 30.76], [-8.93, 3.08, 30.3], [-11.31, 3.47, 28.63], [-10.75, 6.32, 46.4], [-3.08, 4.11, 45.63], [-1.16, 5.21, 44.85], [-3.07, 4.11, 43.31], [-1.16, 5.22, 42.56], [-10.74, 6.32, 41.78], [-1.16, 5.22, 40.25], [-10.75, 6.32, 39.48], [-3.08, 4.11, 38.71], [-10.75, 6.32, 37.16], [-3.08, 4.12, 36.4], [-1.16, 5.22, 35.63], [-3.04, 4.06, 34.1], [-1.16, 5.25, 33.33], [-10.62, 6.43, 32.52], [-0.87, 5.31, 30.87], [-1.25, 3.14, 30.27], [-3.17, 4.13, 30.98], [-8.83, 3.01, 46.4], [-1.16, 0.8, 45.63], [-10.75, 1.9, 44.85], [-1.16, 0.8, 43.31], [-10.74, 1.91, 42.56], [-8.83, 3.01, 41.78], [-10.75, 1.91, 40.25], [-8.83, 3.01, 39.48], [-1.16, 0.8, 38.71], [-8.83, 3.01, 37.16], [-1.16, 0.8, 36.4], [-10.75, 1.91, 35.63], [-1.09, 0.82, 34.04], [-10.74, 1.98, 33.36], [-8.9, 3.09, 32.53], [-10.76, 2.01, 30.84], [-10.56, 6.46, 30.25], [-0.1, 6.37, 28.41], [-3.08, 6.32, 46.4], [-6.91, 4.11, 45.63], [-4.99, 5.21, 44.85], [-6.91, 4.11, 43.31], [-4.99, 5.22, 42.56], [-3.08, 6.32, 41.78], [-4.99, 5.22, 40.25], [-3.08, 6.32, 39.48], [-6.91, 4.11, 38.71], [-3.08, 6.32, 37.16], [-6.91, 4.12, 36.4], [-4.99, 5.22, 35.63], [-6.93, 4.13, 34.03], [-5.0, 5.16, 33.29], [-3.11, 6.24, 32.66], [-5.61, 4.93, 31.04], [-4.89, 2.94, 30.32], [-5.75, 6.35, 28.42], [-1.16, 3.01, 46.4], [-4.99, 0.8, 45.63], [-3.08, 1.9, 44.85], [-4.99, 0.8, 43.31], [-3.08, 1.91, 42.56], [-1.16, 3.01, 41.78], [-3.08, 1.91, 40.25], [-1.16, 3.01, 39.48], [-4.99, 0.8, 38.71], [-1.16, 3.01, 37.16], [-4.99, 0.8, 36.4], [-3.08, 1.91, 35.63], [-5.01, 0.72, 34.07], [-3.03, 1.87, 33.31], [-1.02, 3.11, 32.59], [-2.18, 1.42, 31.17], [-3.08, 6.21, 30.37], [-4.88, 0.83, 30.8], [-4.99, 3.01, 46.4], [-8.83, 0.8, 45.63], [-6.91, 1.9, 44.85], [-8.83, 0.8, 43.31], [-6.91, 1.91, 42.56], [-4.99, 3.01, 41.78], [-6.91, 1.91, 40.25], [-4.99, 3.01, 39.48], [-8.83, 0.8, 38.71], [-4.99, 3.01, 37.16], [-8.83, 0.8, 36.4], [-6.91, 1.91, 35.63], [-8.86, 0.89, 34.08], [-6.88, 1.92, 33.35], [-4.94, 2.89, 32.66], [-7.06, 2.16, 30.93], [-6.9, 6.52, 30.29], [-5.84, 3.44, 28.48]], "relaxed_positions_A": [[-2.87, 3.61, 7.39], [-2.87, 6.29, 7.36], [-2.88, 4.96, 8.27], [-1.33, 4.97, 9.31], [-4.44, 4.97, 9.29], [-5.76, 3.35, 9.6], [-5.76, 6.58, 9.6], [-4.41, 1.65, 9.65], [-1.35, 1.66, 9.65], [-2.88, 1.66, 10.61], [-2.88, 2.99, 11.59], [-2.88, 0.32, 11.59], [-5.75, 3.58, 11.71], [-5.75, 6.35, 11.71], [-5.75, 4.97, 12.61], [-4.28, 4.97, 13.56], [-1.48, 4.97, 13.56], [-2.88, 3.31, 13.75], [-2.88, 0.0, 13.75], [-1.48, 1.66, 13.93], [-4.28, 1.66, 13.93], [-5.75, 1.66, 14.91], [-5.75, 3.03, 15.86], [-5.75, 0.28, 15.86], [-2.88, 3.59, 15.86], [-2.88, 6.34, 15.86], [-2.88, 4.97, 16.81], [-1.4, 4.97, 17.79], [-4.35, 4.97, 17.79], [-5.75, 3.31, 17.97], [-5.75, 0.0, 17.97], [-4.35, 1.66, 18.15], [-1.4, 1.66, 18.15], [-2.88, 1.66, 19.13], [-2.88, 3.03, 20.08], [-2.88, 0.28, 20.08], [-5.75, 3.59, 20.08], [-5.75, 6.34, 20.08], [-5.75, 4.97, 21.03], [-4.28, 4.97, 22.01], [-1.48, 4.97, 22.01], [-2.88, 3.31, 22.19], [-2.88, 0.0, 22.19], [-1.48, 1.66, 22.38], [-4.28, 1.66, 22.38], [-5.75, 1.64, 23.35], [-5.79, 2.99, 24.31], [-5.76, 0.26, 24.26], [-2.88, 3.56, 24.3], [-2.89, 6.28, 24.32], [-2.9, 4.91, 25.26], [-1.42, 4.91, 26.24], [-4.39, 4.89, 26.21], [-5.83, 3.27, 26.43], [-5.75, 6.57, 26.36], [-4.41, 1.64, 26.57], [-1.43, 1.68, 26.58], [-2.92, 1.53, 27.53], [-2.95, 2.71, 28.72], [-2.92, 0.03, 28.21], [-8.62, 3.61, 7.39], [-8.62, 6.29, 7.36], [-8.63, 4.96, 8.27], [-7.08, 4.97, 9.31], [-10.19, 4.97, 9.29], [-0.01, 3.35, 9.6], [-0.01, 6.58, 9.6], [-10.16, 1.65, 9.65], [-7.11, 1.66, 9.65], [-8.63, 1.66, 10.61], [-8.63, 2.99, 11.59], [-8.63, 0.32, 11.59], [-11.5, 3.58, 11.71], [-11.5, 6.35, 11.71], [-11.5, 4.97, 12.61], [-10.03, 4.97, 13.56], [-7.23, 4.97, 13.56], [-8.63, 3.31, 13.75], [-8.63, 0.0, 13.75], [-7.23, 1.66, 13.93], [-10.03, 1.66, 13.93], [0.0, 1.66, 14.91], [0.0, 3.03, 15.86], [0.0, 0.28, 15.86], [-8.63, 3.59, 15.86], [-8.63, 6.34, 15.86], [-8.63, 4.97, 16.81], [-7.15, 4.97, 17.79], [-10.1, 4.97, 17.79], [0.0, 3.31, 17.97], [0.0, 0.0, 17.97], [-10.1, 1.66, 18.15], [-7.15, 1.66, 18.15], [-8.63, 1.66, 19.13], [-8.63, 3.03, 20.08], [-8.63, 0.28, 20.08], [0.0, 3.59, 20.08], [0.0, 6.34, 20.08], [0.0, 4.97, 21.03], [-10.03, 4.97, 22.01], [-7.23, 4.97, 22.01], [-8.63, 3.31, 22.19], [-8.63, 0.0, 22.19], [-7.23, 1.66, 22.38], [-10.03, 1.66, 22.38], [-0.0, 1.65, 23.35], [-11.5, 3.0, 24.32], [-0.02, 0.27, 24.27], [-8.66, 3.59, 24.31], [-8.65, 6.32, 24.3], [-8.67, 4.96, 25.26], [-7.18, 4.95, 26.21], [-10.15, 4.98, 26.24], [-11.5, 3.3, 26.44], [-0.08, 6.6, 26.38], [-10.13, 1.59, 26.63], [-7.21, 1.56, 26.61], [-8.66, 1.73, 27.59], [-8.67, 3.28, 28.14], [-8.68, 0.69, 28.95], [-6.83, 6.37, 46.36], [-10.66, 4.17, 45.59], [-8.74, 5.27, 44.81], [-10.66, 4.17, 43.27], [-8.74, 5.27, 42.52], [-6.83, 6.37, 41.75], [-8.74, 5.27, 40.21], [-6.83, 6.38, 39.44], [-10.66, 4.17, 38.68], [-6.83, 6.38, 37.13], [-10.66, 4.17, 36.36], [-8.74, 5.27, 35.59], [-10.64, 4.27, 34.06], [-8.74, 5.34, 33.32], [-6.96, 6.48, 32.53], [-8.74, 5.29, 30.83], [-8.75, 3.17, 30.3], [-11.44, 3.56, 28.51], [-10.66, 6.37, 46.36], [-2.99, 4.17, 45.59], [-1.07, 5.27, 44.81], [-2.99, 4.17, 43.27], [-1.07, 5.27, 42.52], [-10.66, 6.37, 41.75], [-1.08, 5.27, 40.21], [-10.66, 6.38, 39.44], [-2.99, 4.17, 38.68], [-10.66, 6.38, 37.13], [-2.99, 4.17, 36.36], [-1.08, 5.27, 35.59], [-2.99, 4.1, 34.07], [-1.09, 5.29, 33.28], [-10.56, 6.5, 32.47], [-0.76, 5.32, 30.85], [-1.18, 3.16, 30.23], [-3.06, 4.12, 31.02], [-8.74, 3.06, 46.36], [-1.07, 0.86, 45.59], [-10.66, 1.96, 44.81], [-1.07, 0.86, 43.27], [-10.66, 1.96, 42.52], [-8.74, 3.06, 41.75], [-10.66, 1.96, 40.21], [-8.74, 3.07, 39.44], [-1.08, 0.86, 38.68], [-8.74, 3.07, 37.13], [-1.08, 0.86, 36.36], [-10.66, 1.96, 35.59], [-1.05, 0.85, 34.03], [-10.67, 2.02, 33.31], [-8.8, 3.14, 32.53], [-10.65, 2.12, 30.8], [-10.5, 6.56, 30.23], [-0.15, 6.56, 28.44], [-2.99, 6.37, 46.36], [-6.82, 4.17, 45.59], [-4.91, 5.27, 44.81], [-6.82, 4.17, 43.27], [-4.91, 5.27, 42.52], [-2.99, 6.37, 41.75], [-4.91, 5.27, 40.21], [-2.99, 6.38, 39.44], [-6.83, 4.17, 38.68], [-2.99, 6.38, 37.13], [-6.83, 4.17, 36.36], [-4.91, 5.27, 35.59], [-6.84, 4.18, 34.01], [-4.93, 5.21, 33.24], [-3.04, 6.27, 32.64], [-5.64, 4.86, 31.02], [-4.78, 2.95, 30.27], [-5.78, 6.28, 28.39], [-1.08, 3.06, 46.36], [-4.91, 0.86, 45.59], [-2.99, 1.96, 44.81], [-4.91, 0.86, 43.27], [-2.99, 1.96, 42.52], [-1.07, 3.06, 41.75], [-2.99, 1.96, 40.21], [-1.08, 3.07, 39.44], [-4.91, 0.86, 38.68], [-1.08, 3.07, 37.13], [-4.91, 0.86, 36.36], [-2.99, 1.96, 35.59], [-4.94, 0.78, 34.06], [-2.94, 1.92, 33.26], [-0.97, 3.16, 32.59], [-1.99, 1.36, 31.12], [-2.95, 6.18, 30.32], [-4.73, 0.8, 30.68], [-4.91, 3.06, 46.36], [-8.74, 0.86, 45.59], [-6.83, 1.96, 44.81], [-8.74, 0.86, 43.27], [-6.82, 1.96, 42.52], [-4.91, 3.06, 41.75], [-6.83, 1.96, 40.21], [-4.91, 3.07, 39.44], [-8.74, 0.86, 38.68], [-4.91, 3.07, 37.13], [-8.74, 0.86, 36.36], [-6.83, 1.96, 35.59], [-8.77, 0.94, 34.08], [-6.8, 1.98, 33.31], [-4.86, 2.92, 32.61], [-6.96, 2.11, 30.92], [-6.83, 6.55, 30.25], [-5.93, 3.35, 28.48]], "largest_force_eV_per_A": 0.05}, "notes_on_the_results": {"warnings": ["Alone, the slab of InVO₄ has states deep in its gap, as a face that isn't fully reconstructed does. Its bare levels, the dipole and the work may therefore be far from a real surface's, and so may the line-up where the crystals hardly bond.", "The joined cell has rearranged, moving an atom of F in CdF₂ by 3.9 Å, and another search could end elsewhere.", "The crystals have begun to react or mix, and the values include that. These atoms have lost at least half of their shortest bonds to their own crystal, and are bonded to the other: 4 F of CdF₂ (from Cd to In).", "Alone, the slab of InVO₄ has rearranged, moving an atom of O by 1.2 Å. Its bare levels are that slab's, and the work is measured against it."]}, "run_times": ["structure search with the learned potential PET-MAD and D3 (228 atoms): 763 s on 16 vCPUs (Intel Xeon).", "r²SCAN+rVV10 potentials and edges of a bulk crystal in our DFT code, 2 runs (3 to 12 atoms): 8 to 9 s each on 16 vCPUs (AMD EPYC).", "HSE06 band edges of a bulk crystal in our DFT code, 2 runs (3 to 12 atoms): 5 to 11 s each on 16 vCPUs (AMD EPYC, Intel Xeon).", "r²SCAN+rVV10 relaxation of a slab in our DFT code, 3 runs (108 to 228 atoms): 222 to 1,281 s each on 16 vCPUs (AMD EPYC, Intel Xeon).", "r²SCAN+rVV10 single point of a slab in our DFT code, 3 runs (108 to 228 atoms): 48 to 458 s each on 16 vCPUs (AMD EPYC, Intel Xeon)."]}